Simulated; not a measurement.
{"formula": "Eu7H12Br2", "space_group": "P-6", "property": "Bader charges", "method": {"name": "r²SCAN, with Bader's analysis of the density", "program": "our DFT code", "known_error": "In our tests on over 100 crystals, our DFT code's and VASP's mean charges of an element differed by 0.01 e in the median, and by about 0.3 e at most, in perchlorates, where our DFT code's match a calculation with all the electrons."}, "notes": ["Sites are numbered by element in the order of the structure's list, and are given only where an element's atoms differ by 0.05 e or more.", "A Bader charge is not an oxidation state: in a salt it's usually smaller, and in an alloy it also counts how the atoms share the space.", "Our own script averages the atoms' charges, and gives any maximum of the density on a bond between two like atoms of a non-metal or metalloid to those atoms.", "The remaining notes are on the crystal's structure and ground state.", "r²SCAN can make the volume of a compound of divalent Eu 5% too small.", "r²SCAN puts europium's filled 4f states too high, so the real gap may be much wider than r²SCAN's.", "r²SCAN can choose the wrong magnetic order, or give one to a crystal that really has none."], "values": {"mean_charges_e": {"Eu": 1.43, "H": -0.7, "Br": -0.8}, "charges_of_unlike_sites_e": {"Eu1": 1.38, "Eu2": 1.43, "Eu3": 1.46}, "mean_basin_volumes_Å3": {"Eu": 19.8, "H": 10.3, "Br": 29.4}}, "structure": {"cell": {"a": 9.763, "c": 3.895}, "sites": [["Eu", "1a", 0, 0, 0], ["Eu", "3j", 0.4045, 0.1011, 0], ["Eu", "3k", 0.108, 0.7153, 0.5], ["H", "3j", 0.1234, 0.2749, 0], ["H", "3j", 0.4261, 0.3661, 0], ["H", "3k", 0.0511, 0.4377, 0.5], ["H", "3k", 0.2134, 0.1078, 0.5], ["Br", "1c", "1/3", "2/3", 0], ["Br", "1f", "2/3", "1/3", 0.5]], "relaxed_in": "r²SCAN", "starting_structure": "a guess, made by putting other elements into another crystal's structure, and relaxing or resizing it with learned potentials"}, "ground_state": {"method": "r²SCAN", "program": "our DFT code", "energy_above_hull_meV_per_atom": 1, "magnetic_order": "ferromagnetic"}, "run_times": {"this_property": ["Our DFT code, r²SCAN single point with Bader charges (21 atoms, 160 k-points, spin-polarised): 65 s on 16 vCPUs (Intel Xeon)."]}}